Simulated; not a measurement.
{"formula": "Sr8As5S", "space_group": "I-4", "property": "Bader charges", "method": {"name": "r²SCAN+rVV10, with Bader's analysis of the density", "program": "our DFT code", "known_error": "In our tests on over 100 crystals, our DFT code's and VASP's mean charges of an element differed by 0.01 e in the median, and by about 0.3 e at most, in perchlorates, where our DFT code's match a calculation with all the electrons."}, "notes": ["A Bader charge is not an oxidation state: in a salt it's usually smaller, and in an alloy it also counts how the atoms share the space.", "Our own script averages the atoms' charges, and gives any maximum of the density on a bond between two like atoms of a non-metal or metalloid to those atoms.", "Electrons between the atoms, as in an electride, count as an atom's unless the density has a maximum there."], "values": {"mean_charges_e": {"Sr": 1.39, "As": -1.91, "S": -1.56}, "mean_basin_volumes_Å3": {"Sr": 20.3, "As": 42.3, "S": 36.4}}, "structure": {"cell": {"a": 9.349, "c": 9.382}, "sites": [["Sr", "8g", 0.0669, 0.1843, 0.3039], ["Sr", "8g", 0.0716, 0.3192, 0.9409], ["As", "2a", 0, 0, 0], ["As", "8g", 0.1277, 0.2508, 0.6225], ["S", "2c", 0, 0.5, 0.25]], "relaxed_in": "r²SCAN+rVV10", "starting_structure": "a guess, made by putting other elements into another crystal's structure, and relaxing or resizing it with learned potentials"}, "ground_state": {"method": "r²SCAN+rVV10", "program": "our DFT code", "energy_above_hull_meV_per_atom": 22, "magnetic_order": "none"}, "notes_on_the_results": {"notes": ["The remaining notes are on the crystal's structure and ground state.", "The ground state's Fermi level lies about 0.4 eV below a gap of about 1.9 eV, with 1 hole between them for every 14 atoms."]}, "run_times": {"this_property": ["Our DFT code, r²SCAN+rVV10 single point with Bader charges (14 atoms, 6×6×6 k-mesh): 21 s on 16 vCPUs (AMD EPYC)."]}}